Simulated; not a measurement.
{"series": "Pairs of Mg on a site of Al with a defect on a site of Al in wurtzite AlN, at the charge +1", "what_changes": "the partner", "about": "These values are gathered from the members' own records, and the series may have further members that aren't given here. A pair of members is compared in the methods that have both. The methods disagree on it if two put it in opposite orders, each by more than any stated margin, and it's otherwise too close to tell if one is within that margin. Signs are counted likewise. A percentage is null where the mean size is within the margin. Agreement between methods doesn't show that they're right.", "quantities": [{"quantity": "the relaxation volume with the Fermi level tied to the conduction band's edge, in Å³", "methods_and_checks": ["Plane-wave PAW DFT, from supercells' stresses, with each method on its own lattice. Against measurements, and as a share of their mean size, HSE06 missed the volumes of 12 dopants in Si, Ge, GaAs and diamond by 20% on average, the pressure shifts of 16 levels in Si, Ge, GaAs and InP by 19%, and the traceless dipoles of 6 defects in Si and diamond by 26%, with every clear sign right. Most of those levels' shifts are largely the band's own. No other host was checked, and so no oxide or nitride."], "members": [{"member": "B on a site of Al", "HSE06": 8.5, "DD-r²SCAN": 8.7, "r²SCAN": 7.3}, {"member": "Ca on a site of Al", "HSE06": 24.0, "DD-r²SCAN": 23.9, "r²SCAN": 23.6}, {"member": "Ge on a site of Al", "HSE06": 12.8, "DD-r²SCAN": 12.8, "HSEsol": 12.3}, {"member": "Hf on a site of Al", "HSE06": 20.1, "DD-r²SCAN": 20.1, "HSEsol": 19.4}, {"member": "Mg on a site of Al", "HSE06": 18.2, "DD-r²SCAN": 18.3, "r²SCAN": 16.9}, {"member": "Si on a site of Al", "HSE06": 8.7, "DD-r²SCAN": 8.9, "HSEsol": 8.4}, {"member": "Ti on a site of Al", "HSE06": 14.9, "DD-r²SCAN": 15.1, "HSEsol": 14.4}, {"member": "Y on a site of Al", "HSE06": 23.8, "DD-r²SCAN": 23.8, "HSEsol": 23.0}, {"member": "Zn on a site of Al", "HSE06": 16.7, "DD-r²SCAN": 16.9, "r²SCAN": 15.1}, {"member": "Zr on a site of Al", "HSE06": 20.5, "DD-r²SCAN": 20.7, "HSEsol": 19.9}], "agreement": {"margin": 0.7, "all methods": {"on_each_member's_sign": {"agree": 10, "disagree": 0}, "on_each_pair's_order": {"agree": 42, "disagree": 0, "too_close_to_tell": 3}}, "DD-r²SCAN against HSE06": {"on_each_member's_sign": {"agree": 10, "disagree": 0}, "on_each_pair's_order": {"agree": 42, "disagree": 0, "too_close_to_tell": 3}, "mean_difference": 0.1, "mean_absolute_difference_as_percent_of_the_mean_size": 0.7, "mean_absolute_difference_in_changes_between_members_as_percent_of_their_mean_size": 1.9}, "HSEsol against HSE06": {"on_each_member's_sign": {"agree": 6, "disagree": 0}, "on_each_pair's_order": {"agree": 14, "disagree": 0, "too_close_to_tell": 1}, "mean_difference": -0.567, "mean_absolute_difference_as_percent_of_the_mean_size": 3.4, "mean_absolute_difference_in_changes_between_members_as_percent_of_their_mean_size": 3.1}, "r²SCAN against HSE06": {"on_each_member's_sign": {"agree": 4, "disagree": 0}, "on_each_pair's_order": {"agree": 6, "disagree": 0}, "mean_difference": -1.12, "mean_absolute_difference_as_percent_of_the_mean_size": 6.7, "mean_absolute_difference_in_changes_between_members_as_percent_of_their_mean_size": 7.7}}}]}